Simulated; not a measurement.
{"reaction": "Al(CH3)ClI + HI → AlClI2 + CH4", "what": "Protolysis in the gas: the I of HI takes the place of CH3 on Al, and that leaves with its H.", "about": "One reaction of two uncharged molecules in the gas. The first is a precursor for atomic layer or chemical vapour deposition, a fragment of one or the product of its earlier exchanges, and the other a co-reactant, etchant, by-product or radical that it may meet. Such reactions run where doses overlap, and are only analogues of those on a surface. The reaction was listed by rule, so the same pair may react faster in another way, and its molecules may never have been made. Each is taken as a monomer, though some, such as BH3 and many of Al's, dimerise. Formulas show which atoms are joined, and no multiple bonds.", "method": {"program": "PySCF 2.15.1, in Gaussian basis sets with density fitting. Elements beyond Kr have scalar-relativistic core potentials, and lighter ones no relativity.", "search": "The learned potential OrbMol-v2 searched each molecule's shapes, conformers and spins. It sought the path from random guesses with the bonds half made, and by drawing the free molecules together, and followed each saddle down on both sides. Isomers of one complex are taken to interconvert freely.", "structures": "The lowest few forms of each molecule and the lowest path's saddles were relaxed in ωB97X-D3(BJ), in def2-TZVP with def2-SVP on C and H. So were that path's intermediates, and the reactants' complex and the deepest one where the potential binds them by over 34 kJ/mol, in one whole spin. That functional also gave the harmonic vibrations (by finite differences), the dipoles, the Mayer bond orders and the Hirshfeld charges, whose free atoms are spherical, spin-restricted Hartree–Fock ones.", "energies": "Single points on those structures in def2-TZVPD, with no counterpoise correction. ωB97M-V is the main method, and each molecule has the spin that is lowest in it. Open shells are unrestricted, and so is a singlet saddle, pair's complex or molecule with a partly filled d shell, where ωB97X-D3(BJ) finds that lower. Those states were tested for stability only in that functional, from which the others start. The d⁰ molecules of Cr, Ru and Os were tested too, unless a doubt says otherwise, but are taken as open shells only where all four functionals prefer that by 8 kJ/mol or more, since exact exchange favours it. Other singlet molecules are restricted and untested. r²SCAN has no exact exchange, and usually puts barriers too low. Spin–orbit coupling is left out, but for the levels of free O, OH and halogen atoms, which are from separate first-order PBE0 runs in our DFT code.", "CCSD(T)": "On restricted Hartree–Fock orbitals with a frozen core, in def2-TZVPP, plus MP2's change on going to def2-QZVPP. It isn't extrapolated to a complete basis. Transition metals' outer s and p shells, and the d shells of Ga to Br and In to I, are correlated in these valence bases with no counterpoise correction, which overbinds their saddles and complexes (by up to 26 kJ/mol, or 39%, in a few tests in MP2).", "thermal_terms": "Ideal gases at 1 bar, of rigid rotors with unscaled harmonic vibrations, each in one conformer. The entropy of modes under about 100 cm⁻¹ is damped by Grimme's formula. All the methods share these terms.", "rates": "Transition-state theory from the free reactants over each saddle, with Eckart's tunnelling. That is in series with their meeting, as hard spheres 5 Å across, and with the products' parting, by detailed balance with such a meeting (or for a single product, with its falling apart at kT/h). They're forward rates, in the limit of high pressure, with any complex in a steady state. An error of 10 kJ/mol changes one eightfold at 300 °C. The shared entropies' error can be tenfold too, and isn't in the spread."}, "known_errors": ["Against measurements on small molecules, ωB97M-V missed three of our five marks. Its reaction enthalpies are off by 7 kJ/mol on average (8%) in 27 cases with no transition metal, which passed, and by 20 (24%) in 14 with one, which missed. Its 16 rates of abstraction are off threefold on average, which passed. Its 12 other rates are off twentyfold, and their changes between like cases by 106%, which missed. The worst are its only two of transition metals: Ti(NMe2)4 with NH3 is ten million times too slow, for no known reason, and Fe(CO)4 with H2, which changes spin, 20,000 times too fast. Its 20 activation energies are off by 7 kJ/mol (42%), which missed. In that order CCSD(T), which lacks that Ti case, is off by 6%, 16%, elevenfold, eightfold and 21%. Four more cases have no calculated rate. Nearly all the rates are of silanes and germanes, and none is of Mo, W, Ru, Rh or Ir, nor of an exchange between centres, a silylation, an addition to an oxo or a transfer of O.", "In 47 random cases with a rate, most of them small, a separate search from other random starts gave one over ten times higher in 1 (2%), by 300,000 times, and over ten times lower in 2.", "DFT refines only the potential's lowest saddle for a stage, unless that fails. "], "molecules": {"Al(CH3)ClI": {"spin": "singlet", "reacting_bonds": ["Al–C 1.93 Å, order 1.13"], "charges_e": ["Al +0.50"], "dipole_D": 1.95, "symmetry_number": 1}, "HI": {"spin": "singlet", "reacting_bonds": ["H–I 1.61 Å, order 0.99"], "dipole_D": 0.51, "symmetry_number": 1}, "AlClI2": {"spin": "singlet", "reacting_bonds": ["Al–I 2.42 Å, order 1.29"], "charges_e": ["Al +0.41"], "dipole_D": 0.55, "symmetry_number": 2}, "CH4": {"spin": "singlet", "reacting_bonds": ["H–C 1.10 Å, order 1.00"], "dipole_D": 0.0, "symmetry_number": 12}}, "reaction_enthalpy_at_298_K_kJ_mol": {"ωB97M-V": -125.9, "PW6B95-D3(BJ)": -133.9, "PBE0-D3(BJ)": -131.4, "r²SCAN-D4": -131.6, "CCSD(T)": -132.2, "range": "8.0 kJ/mol, 6% of their mean size", "signs": "agree"}, "of_which_zero_point_kJ_mol": 12.4, "reaction_entropy_at_298_K_J_mol_K": -29.4, "ωB97M-V_reaction_free_energy_at_1_bar_kJ_mol": {"100 °C": -115.0, "200 °C": -111.9, "300 °C": -108.6, "400 °C": -105.1}, "paths": [{"whole_spin": "singlet", "tries": 192, "path": "The lowest found. A lower one may exist.", "stages": [{"saddle_between": "the reactants' complex and the products' complex, by descents in DFT", "imaginary_mode_cm-1": "829i", "enthalpy_over_the_free_reactants_at_298_K_kJ_mol": {"ωB97M-V": 28.0, "PW6B95-D3(BJ)": 15.9, "PBE0-D3(BJ)": 5.0, "r²SCAN-D4": 3.0, "CCSD(T)": 24.5, "range": "25.0 kJ/mol, 164% of their mean size", "signs": "agree"}, "of_which_zero_point_kJ_mol": 0.9, "entropy_at_298_K_J_mol_K": -157.4, "parting": ["Al–C 2.01 Å, order 0.89", "H–I 1.77 Å, order 0.63"], "forming": ["Al–I 2.73 Å, order 0.56", "H–C 1.67 Å, order 0.18"], "other_bonds_between_the_two": ["Al–H 1.91 Å, order 0.14"], "charge_on_the_first_reactants_atoms_e": -0.11, "structure_Å": "Al 0.00 0.00 0.00; C -0.52 -1.92 0.32; H -0.46 -2.60 -0.54; H -1.38 -2.17 0.96; H 0.38 -2.11 0.94; Cl -0.06 1.17 1.73; I 1.79 0.28 -1.64; I -2.36 0.46 -1.29; H -1.60 -0.92 -0.48"}]}], "rates": {"°C": [100, 200, 300, 400], "log10_rate_constant_cm3_per_molecule_and_s": {"ωB97M-V": [-18.4, -17.5, -16.9, -16.4], "PW6B95-D3(BJ)": [-16.7, -16.2, -15.8, -15.4], "PBE0-D3(BJ)": [-15.2, -15.0, -14.8, -14.6], "r²SCAN-D4": [-15.0, -14.8, -14.6, -14.5], "CCSD(T)": [-17.9, -17.1, -16.5, -16.1], "range": [3.4, 2.7, 2.3, 1.9]}, "ωB97M-V_log10_chance_per_collision": [-8.8, -7.9, -7.3, -6.9], "ωB97M-V_limited_at_300_°C_by": "a saddle", "ωB97M-V_tunnelling_factor_at_the_highest_saddle": [1.6, 1.3, 1.2, 1.1]}, "run_times": ["search over shapes, conformers and spins, with the learned potential OrbMol-v2, 4 runs (2 to 7 atoms): 7 to 17 s each on 4 vCPUs (AMD EPYC, Intel Xeon).", "ωB97X-D3(BJ) relaxations and vibrations, and single points in four functionals, in PySCF, 2 runs (4 to 7 atoms): 91 to 146 s each on 8 vCPUs (AMD EPYC, Intel Xeon).", "ωB97X-D3(BJ) relaxations and vibrations, and single points in four functionals, in PySCF, 2 runs (2 to 5 atoms): 11 to 15 s each on 4 vCPUs (AMD EPYC).", "search for a reaction's path, with the learned potential OrbMol-v2, 2 runs (9 atoms): 143 to 241 s each on 16 vCPUs (AMD EPYC).", "ωB97X-D3(BJ) saddle search and vibrations, and single points in four functionals, in PySCF (9 atoms): 1,566 s on 8 vCPUs (AMD EPYC).", "CCSD(T) in a triple-zeta basis, and MP2 in that and a quadruple-zeta one, in PySCF (9 atoms): 2,190 s on 16 vCPUs (AMD EPYC).", "CCSD(T) in a triple-zeta basis, and MP2 in that and a quadruple-zeta one, in PySCF, 2 runs (4 to 7 atoms): 207 to 236 s each on 8 vCPUs (AMD EPYC).", "CCSD(T) in a triple-zeta basis, and MP2 in that and a quadruple-zeta one, in PySCF, 2 runs (2 to 5 atoms): 5 to 7 s each on 4 vCPUs (AMD EPYC)."]}